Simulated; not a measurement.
{"series": "Pairs of N on a site of O with a defect on a site of Sc in bixbyite Sc2O3, at the charge +1", "what_changes": "the partner", "about": "These values are gathered from the members' own records, and the series may have further members that aren't given here. A pair of members is compared in the methods that have both. The methods disagree on it if two put it in opposite orders, each by more than any stated margin, and it's otherwise too close to tell if one is within that margin. Signs are counted likewise. A percentage is null where the mean size is within the margin. Agreement between methods doesn't show that they're right.", "quantities": [{"quantity": "the relaxation volume with the Fermi level tied to the conduction band's edge, in Å³", "methods_and_checks": ["Plane-wave PAW DFT, from supercells' stresses, with each method on its own lattice. Against measurements, and as a share of their mean size, HSE06 missed the volumes of 12 dopants in Si, Ge, GaAs and diamond by 20% on average, the pressure shifts of 16 levels in Si, Ge, GaAs and InP by 19%, and the traceless dipoles of 6 defects in Si and diamond by 26%, with every clear sign right. Most of those levels' shifts are largely the band's own. No other host was checked, and so no oxide or nitride."], "members": [{"member": "Mg on a site of Sc", "HSE06": 2.8, "DD-r²SCAN": 2.4, "r²SCAN": 2.7}, {"member": "Zr on a site of Sc", "HSE06": 5.4, "DD-r²SCAN": 5.6, "r²SCAN": 5.6}, {"member": "a vacancy of Sc", "HSE06": 2.4, "DD-r²SCAN": 1.8, "r²SCAN": 2.0}], "agreement": {"margin": 0.7, "all methods": {"on_each_member's_sign": {"agree": 3, "disagree": 0}, "on_each_pair's_order": {"agree": 2, "disagree": 0, "too_close_to_tell": 1}}, "DD-r²SCAN against HSE06": {"on_each_member's_sign": {"agree": 3, "disagree": 0}, "on_each_pair's_order": {"agree": 2, "disagree": 0, "too_close_to_tell": 1}, "mean_difference": -0.267, "mean_absolute_difference_as_percent_of_the_mean_size": 11.3, "mean_absolute_difference_in_changes_between_members_as_percent_of_their_mean_size": 26.7}, "r²SCAN against HSE06": {"on_each_member's_sign": {"agree": 3, "disagree": 0}, "on_each_pair's_order": {"agree": 2, "disagree": 0, "too_close_to_tell": 1}, "mean_difference": -0.1, "mean_absolute_difference_as_percent_of_the_mean_size": 6.6, "mean_absolute_difference_in_changes_between_members_as_percent_of_their_mean_size": 20.0}}}]}